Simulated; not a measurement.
{"material": "Fm-3m GeTe(100) on Fm-3m NaCl(100)", "family": "junctions of semiconductors and insulators", "design": {"substrate": "NaCl", "film": "GeTe Fm-3m", "fit": 1}, "method": "One abrupt interface between two stoichiometric slabs in vacuum, at 0 K, with the film strained to the substrate. Indices are on the axes of each space group's standard setting. Each crystal was relaxed beforehand in r²SCAN+rVV10 in VASP. The learned potential PET-MAD ranked its faces and endings, and with D3 chose the arrangement, and but for magnetic metals and some other magnets set the film's thinning and inner displacements and each slab's far face, which DFT holds as they are. r²SCAN+rVV10 in our DFT code (PAW, 480 eV, dipole correction) relaxed up to 6 Å on each side of the interface, and the same atoms of each slab alone, for up to three pairs of endings. The values are those of the pair with the highest work of separation less the cost of its two cuts, which is the potential's less what the bare slabs gain in DFT. Band edges are those of the unstrained bulk crystals in HSE06, plus any spin–orbit shift from r²SCAN in VASP, lined up by the atoms' potentials in each slab's middle, and followed to the interface along any field there.", "check_against_measurements": {"summary": "The valence offsets were compared with published measurements on 103 pairs, whatever face was measured, and the conduction offsets on 40, many of them derived from measured gaps. They were 0.91 and 0.93 eV off (root mean square). Half of the valence offsets were within 0.38 eV, but 19 missed by over 1 eV, and the worst by 3.9 eV. Sorted afterwards, those with a face that is said to be made neutral by a partly filled plane, or with a warning of a field, did no better than predicting no change, and those with a gap of over 6 eV were about 1.2 eV off. The work and the dipole are unchecked. About a fifth of the library was added after this comparison: most of its magnets, ordered alloys and semimetals, every crystal of over 24 atoms, and those with Pr, Nd or a noble gas.", "properties": {"valence offset": {"bar": "missed, with a mean error in a change of 0.92 eV, against a bar of 0.35 and 1.76 for predicting no change", "least_change_taken_as_resolved": "0.95 eV"}, "conduction offset": {"bar": "missed, with a mean error in a change of 0.70 eV, against a bar of 0.35 and 1.42 for predicting no change", "least_change_taken_as_resolved": "0.95 eV"}}}, "known_limit": "Our DFT code often warns that a k-mesh, which is shifted off Γ, lacks the crystal's symmetry. For 107 bulk crystals with that warning, the HSE06 gaps were within 0.1 eV of VASP's. Its effect on the slabs is untested.", "warnings": ["Spin–orbit coupling may close or invert GeTe's gap, which these edges don't allow for, so they may be out by a few tenths of an eV.", "Nothing tests how far the two crystals would react in time, or whether this interface could be grown. Other faces, endings or oxygen contents can give very different values."], "substrate": {"formula": "NaCl", "space_group": "Fm-3m", "lattice_lengths_A": [5.551, 5.551, 5.551], "face": "(100)", "cells_in_the_ending": 1, "outer_planes_before_relaxing": "NaCl, NaCl at 2.8 Å", "on_the_relaxed_bare_face": "each element's outermost atom lies at a depth of 0.0 Å for Cl and 0.1 Å for Na", "hse06_gap_eV": 6.69, "r2scan_rvv10_gap_without_spin_orbit_coupling_eV": 6.02, "spin_orbit_coupling_included": false, "bare_ionisation_energy_eV": 7.54, "bare_electron_affinity_eV": 0.85}, "film": {"formula": "GeTe", "space_group": "Fm-3m", "lattice_lengths_A": [5.945, 5.945, 5.945], "face": "(100)", "cells_in_the_ending": 1, "outer_planes_before_relaxing": "GeTe, GeTe at 3.0 Å", "on_the_relaxed_bare_face": "each element's outermost atom lies at a depth of 0.0 Å for Te and 0.2 Å for Ge", "note": "The lattice lengths are the unstrained crystal's, and the bare levels the strained film's.", "hse06_gap_eV": 0.28, "r2scan_rvv10_gap_without_spin_orbit_coupling_eV": 0.12, "spin_orbit_coupling_included": true, "bare_ionisation_energy_eV": 4.45, "bare_electron_affinity_eV": 4.17}, "fit": "4 cells of GeTe(100) on 5 of NaCl(100), with [01-1] along [01-3], in 77.0 Å² and 134 atoms; the film is strained by +4.4% and +4.4% in the plane and −0.4% along its normal", "values": {"valence_offset_eV": 3.26, "conduction_offset_eV": -3.14, "work_of_separation_J_per_m2": 0.23, "shortest_distance_across_A": 3.42, "interface_dipole_eV": 0.17, "alignment": "straddling (type I), with the lower conduction edge in GeTe and the higher valence edge in GeTe"}, "standard_errors": {}, "definitions": {"valence_offset_eV": "The film's valence edge less the substrate's.", "conduction_offset_eV": "The film's conduction edge less the substrate's.", "work_of_separation_J_per_m2": "The energy to part the interface into two relaxed slabs, with the film still strained.", "shortest_distance_across_A": "The shortest distance between an atom of the substrate and one of the film.", "interface_dipole_eV": "How far joining raises the film's levels against the substrate's, from where a common vacuum level puts them."}, "search": ["the learned potential PET-MAD, with D3's dispersion, relaxed 32 placings, and has a work of separation of 0.26 J/m² for this one", "NaCl ends, before relaxing and in one cell of its face, in NaCl, NaCl at 2.8 Å", "GeTe ends, before relaxing and in one cell of its face, in GeTe, GeTe at 3.0 Å"], "other_endings": [], "bonding": "shortest distance across 3.42 Å (Ge–Cl, the film's atom first); contacts within 1.17 times their covalent radii and 0.7 Å of both atoms' shortest: none", "structure": {"cell_A": [[3.925, 7.851, 0.0], [-7.851, 3.925, 0.0], [0.0, 0.0, 56.0]], "symbols": "Na Cl Na Cl Na Cl Na Cl Na Cl Na Cl Na Cl Na Cl Na Cl Na Cl Na Cl Na Cl Na Cl Na Cl Na Cl Na Cl Na Cl Na Cl Na Cl Na Cl Na Cl Na Cl Na Cl Na Cl Na Cl Na Cl Na Cl Na Cl Na Cl Na Cl Na Cl Na Cl Na Cl Na Cl Na Cl Ge Te Ge Te Ge Te Ge Te Ge Te Ge Te Ge Te Ge Te Ge Te Ge Te Ge Te Ge Te Ge Te Ge Te Ge Te Ge Te Ge Te Ge Te Ge Te Ge Te Ge Te Ge Te Ge Te Ge Te Ge Te Ge Te Ge Te Ge Te Ge Te Ge Te Ge Te Ge Te", "substrate_atoms": 70, "positions_from_the_learned_potential_A": [[0.0, 7.85, 7.58], [-1.96, 5.89, 7.47], [-1.95, 5.89, 10.29], [-3.92, 7.85, 10.32], [-3.93, 3.93, 13.09], [-1.96, 5.89, 13.09], [-1.96, 5.89, 15.86], [-0.0, 3.93, 15.86], [-3.93, 3.93, 18.64], [-1.96, 5.89, 18.64], [-1.96, 5.9, 21.4], [-3.91, 3.92, 21.42], [-3.91, 3.96, 24.15], [-1.93, 5.92, 24.16], [-3.92, 3.92, 7.58], [-1.96, 9.81, 7.47], [-1.95, 9.82, 10.29], [-7.85, 3.92, 10.32], [-3.93, 7.85, 13.09], [-1.96, 9.81, 13.09], [-1.96, 9.81, 15.86], [-0.0, 7.85, 15.86], [-3.93, 7.85, 18.64], [-1.96, 9.81, 18.64], [-1.97, 9.83, 21.43], [-3.93, 7.86, 21.39], [-3.93, 7.84, 24.09], [-1.99, 9.85, 24.23], [-3.92, 7.85, 7.58], [-5.89, 5.89, 7.47], [-5.88, 5.89, 10.29], [0.0, 3.92, 10.32], [0.0, 0.0, 13.09], [-5.89, 5.89, 13.09], [-5.89, 5.89, 15.86], [-3.93, 3.93, 15.86], [0.0, 0.0, 18.64], [-5.89, 5.89, 18.64], [-5.89, 5.88, 21.41], [3.91, 7.86, 21.43], [3.9, 7.85, 24.18], [-5.87, 5.86, 24.18], [-7.85, 3.92, 7.58], [1.97, 5.89, 7.47], [1.97, 5.89, 10.29], [0.0, 7.85, 10.32], [0.0, 3.93, 13.09], [1.96, 5.89, 13.09], [1.96, 5.89, 15.86], [-3.93, 7.85, 15.86], [0.0, 3.93, 18.64], [1.96, 5.89, 18.64], [1.94, 5.89, 21.43], [-0.0, 3.92, 21.41], [0.02, 3.91, 24.14], [1.93, 5.87, 24.24], [0.0, 3.92, 7.58], [-1.96, 1.96, 7.47], [-1.95, 1.97, 10.29], [-3.92, 3.92, 10.32], [0.0, 7.85, 13.09], [-1.96, 1.96, 13.09], [-1.96, 1.96, 15.86], [3.93, 7.85, 15.86], [0.0, 7.85, 18.64], [-1.96, 1.96, 18.64], [-1.96, 1.97, 21.42], [0.01, 7.88, 21.44], [-0.02, 7.88, 24.19], [-1.97, 1.99, 24.35], [-0.56, 9.08, 48.4], [-3.67, 7.75, 48.53], [-3.52, 8.05, 45.74], [-0.72, 8.74, 45.65], [-0.63, 8.92, 42.51], [-3.58, 7.94, 42.51], [-3.58, 7.94, 39.55], [-0.63, 8.92, 39.55], [-0.63, 8.92, 36.59], [-3.58, 7.94, 36.59], [-3.58, 7.94, 33.63], [-0.63, 8.92, 33.63], [-0.69, 8.72, 30.41], [-3.4, 7.89, 30.44], [-3.81, 8.12, 27.7], [-0.51, 9.09, 27.62], [-2.53, 5.15, 48.4], [-5.63, 3.82, 48.53], [-5.49, 4.13, 45.74], [-2.68, 4.81, 45.65], [-2.6, 4.99, 42.51], [-5.54, 4.01, 42.51], [-5.54, 4.01, 39.55], [-2.6, 4.99, 39.55], [-2.6, 4.99, 36.59], [-5.54, 4.01, 36.59], [-5.54, 4.01, 33.63], [-2.6, 4.99, 33.63], [-2.77, 5.11, 30.4], [-5.43, 4.16, 30.45], [-5.62, 3.76, 27.69], [-2.4, 4.91, 27.62], [3.36, 7.11, 48.4], [0.26, 5.79, 48.53], [0.4, 6.09, 45.74], [3.2, 6.78, 45.65], [3.29, 6.96, 42.51], [0.35, 5.97, 42.51], [0.35, 5.97, 39.55], [3.29, 6.96, 39.55], [3.29, 6.96, 36.59], [0.35, 5.97, 36.59], [0.35, 5.97, 33.63], [3.29, 6.96, 33.63], [3.12, 7.1, 30.44], [0.46, 6.13, 30.47], [0.26, 5.73, 27.71], [-4.35, 10.83, 27.63], [1.4, 3.19, 48.4], [-1.7, 1.86, 48.53], [-1.56, 2.16, 45.74], [1.24, 2.85, 45.65], [1.33, 3.03, 42.51], [-1.62, 2.05, 42.51], [-1.62, 2.05, 39.55], [1.33, 3.03, 39.55], [1.33, 3.03, 36.59], [-1.62, 2.05, 36.59], [-1.62, 2.05, 33.63], [1.33, 3.03, 33.63], [1.25, 2.84, 30.42], [-1.45, 2.0, 30.49], [-1.82, 2.19, 27.69], [1.43, 3.23, 27.63]], "relaxed_positions_A": [[0.0, 7.85, 7.58], [-1.96, 5.89, 7.47], [-1.95, 5.89, 10.29], [-3.92, 7.85, 10.32], [-3.93, 3.93, 13.09], [-1.96, 5.89, 13.09], [-1.96, 5.89, 15.86], [0.0, 3.93, 15.86], [-3.93, 3.93, 18.64], [-1.96, 5.89, 18.64], [-1.95, 5.9, 21.41], [-3.91, 3.92, 21.41], [-3.91, 3.96, 24.17], [-1.93, 5.92, 24.16], [-3.92, 3.92, 7.58], [-1.96, 9.81, 7.47], [-1.95, 9.82, 10.29], [-7.85, 3.92, 10.32], [-3.93, 7.85, 13.09], [-1.96, 9.81, 13.09], [-1.96, 9.81, 15.86], [0.0, 7.85, 15.86], [-3.93, 7.85, 18.64], [-1.96, 9.81, 18.64], [-1.97, 9.83, 21.44], [-3.93, 7.86, 21.4], [-3.92, 7.84, 24.13], [-1.99, 9.85, 24.23], [-3.92, 7.85, 7.58], [-5.89, 5.89, 7.47], [-5.88, 5.89, 10.29], [0.0, 3.92, 10.32], [0.0, 0.0, 13.09], [-5.89, 5.89, 13.09], [-5.89, 5.89, 15.86], [-3.93, 3.93, 15.86], [0.0, 0.0, 18.64], [-5.89, 5.89, 18.64], [-5.88, 5.88, 21.41], [3.91, 7.86, 21.43], [3.9, 7.85, 24.2], [-5.87, 5.86, 24.17], [-7.85, 3.92, 7.58], [1.97, 5.89, 7.47], [1.97, 5.89, 10.29], [0.0, 7.85, 10.32], [0.0, 3.93, 13.09], [1.96, 5.89, 13.09], [1.96, 5.89, 15.86], [-3.93, 7.85, 15.86], [0.0, 3.93, 18.64], [1.96, 5.89, 18.64], [1.95, 5.89, 21.44], [-0.0, 3.92, 21.41], [0.02, 3.91, 24.16], [1.94, 5.86, 24.24], [0.0, 3.92, 7.58], [-1.96, 1.96, 7.47], [-1.95, 1.97, 10.29], [-3.92, 3.92, 10.32], [0.0, 7.85, 13.09], [-1.96, 1.96, 13.09], [-1.96, 1.96, 15.86], [3.93, 7.85, 15.86], [0.0, 7.85, 18.64], [-1.96, 1.96, 18.64], [-1.96, 1.97, 21.45], [0.01, 7.87, 21.43], [-0.01, 7.87, 24.21], [-1.96, 1.99, 24.34], [-0.46, 9.12, 48.34], [-3.56, 7.8, 48.48], [-3.42, 8.1, 45.69], [-0.62, 8.79, 45.6], [-0.53, 8.97, 42.46], [-3.48, 7.98, 42.46], [-3.48, 7.98, 39.5], [-0.53, 8.97, 39.5], [-0.53, 8.97, 36.54], [-3.48, 7.98, 36.54], [-3.48, 7.98, 33.57], [-0.53, 8.97, 33.57], [-0.67, 8.69, 30.4], [-3.43, 7.91, 30.45], [-3.84, 8.15, 27.72], [-0.52, 9.05, 27.62], [-2.42, 5.2, 48.34], [-5.53, 3.87, 48.48], [-5.38, 4.17, 45.69], [-2.58, 4.86, 45.6], [-2.49, 5.04, 42.46], [-5.44, 4.06, 42.46], [-5.44, 4.06, 39.5], [-2.49, 5.04, 39.5], [-2.49, 5.04, 36.54], [-5.44, 4.06, 36.54], [-5.44, 4.06, 33.57], [-2.49, 5.04, 33.57], [-2.78, 5.14, 30.4], [-5.44, 4.13, 30.47], [-5.62, 3.7, 27.72], [-2.43, 4.92, 27.63], [3.47, 7.16, 48.34], [0.36, 5.83, 48.48], [0.5, 6.14, 45.69], [3.31, 6.82, 45.6], [3.39, 7.0, 42.46], [0.45, 6.02, 42.46], [0.45, 6.02, 39.5], [3.39, 7.0, 39.5], [3.39, 7.0, 36.54], [0.45, 6.02, 36.54], [0.45, 6.02, 33.57], [3.39, 7.0, 33.57], [3.12, 7.13, 30.43], [0.46, 6.09, 30.49], [0.26, 5.69, 27.75], [-4.39, 10.85, 27.62], [1.5, 3.24, 48.34], [-1.6, 1.91, 48.48], [-1.46, 2.21, 45.69], [1.34, 2.9, 45.6], [1.43, 3.08, 42.46], [-1.51, 2.1, 42.46], [-1.51, 2.1, 39.5], [1.43, 3.08, 39.5], [1.43, 3.08, 36.54], [-1.51, 2.1, 36.54], [-1.51, 2.1, 33.57], [1.43, 3.08, 33.57], [1.27, 2.81, 30.41], [-1.47, 2.03, 30.51], [-1.85, 2.23, 27.75], [1.41, 3.2, 27.63]], "largest_force_eV_per_A": 0.009}, "notes_on_the_results": {"warnings": ["In the slab of GeTe, the elements' potentials have shifted from the bulk's by amounts that differ by 0.36 eV, and their mean places its edges."]}, "run_times": ["structure search with the learned potential PET-MAD and D3 (134 atoms): 188 s on 16 vCPUs (AMD EPYC).", "r²SCAN+rVV10 potentials and edges of a bulk crystal in our DFT code, 2 runs (2 atoms): 3 to 4 s each on 16 vCPUs (AMD EPYC).", "HSE06 band edges of a bulk crystal in our DFT code, 2 runs (2 atoms): 5 s each on 16 vCPUs (AMD EPYC, Intel Xeon).", "r²SCAN+rVV10 relaxation of a slab in our DFT code, 3 runs (64 to 134 atoms): 48 to 231 s each on 16 vCPUs (AMD EPYC, Intel Xeon).", "r²SCAN+rVV10 single point of a slab in our DFT code, 3 runs (64 to 134 atoms): 54 to 311 s each on 16 vCPUs (AMD EPYC)."]}